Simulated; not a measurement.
{"material": "Pnma GdAlO₃(100) on P2/c Lu₂WO₆(001)", "family": "junctions of semiconductors and insulators", "design": {"substrate": "Lu2WO6", "film": "GdAlO3", "fit": 1}, "method": "One abrupt interface between two stoichiometric slabs in vacuum, at 0 K, with the film strained to the substrate. Indices are on the axes of each space group's standard setting. Each crystal was relaxed beforehand in r²SCAN+rVV10 in VASP. The learned potential PET-MAD ranked its faces and endings, and with D3 chose the arrangement, and but for magnetic metals and some other magnets set the film's thinning and inner displacements and each slab's far face, which DFT holds as they are. r²SCAN+rVV10 in our DFT code (PAW, 480 eV, dipole correction) relaxed up to 6 Å on each side of the interface, and the same atoms of each slab alone, for up to three pairs of endings. The values are those of the pair with the highest work of separation less the cost of its two cuts, which is the potential's less what the bare slabs gain in DFT. Band edges are those of the unstrained bulk crystals in HSE06, plus any spin–orbit shift from r²SCAN in VASP, lined up by the atoms' potentials in each slab's middle, and followed to the interface along any field there.", "check_against_measurements": {"summary": "The valence offsets were compared with published measurements on 103 pairs, whatever face was measured, and the conduction offsets on 40, many of them derived from measured gaps. They were 0.91 and 0.93 eV off (root mean square). Half of the valence offsets were within 0.38 eV, but 19 missed by over 1 eV, and the worst by 3.9 eV. Sorted afterwards, those with a face that is said to be made neutral by a partly filled plane, or with a warning of a field, did no better than predicting no change, and those with a gap of over 6 eV were about 1.2 eV off. The work and the dipole are unchecked. About a fifth of the library was added after this comparison: most of its magnets, ordered alloys and semimetals, every crystal of over 24 atoms, and those with Pr, Nd or a noble gas.", "properties": {"valence offset": {"bar": "missed, with a mean error in a change of 0.92 eV, against a bar of 0.35 and 1.76 for predicting no change", "least_change_taken_as_resolved": "0.95 eV"}, "conduction offset": {"bar": "missed, with a mean error in a change of 0.70 eV, against a bar of 0.35 and 1.42 for predicting no change", "least_change_taken_as_resolved": "0.95 eV"}}}, "known_limit": "Where our DFT code holds a lanthanide's 4f shell in the core, it uses pslibrary's PAW files with an added f projector. That projector was set by agreement with VASP, so a repeat in VASP isn't wholly independent.", "warnings": ["The 4f electrons of Gd and Lu are held in the core, as for a trivalent atom, by pslibrary's PAW files with an added f projector that was set by agreement with VASP.", "Only those faces of Lu₂WO₆ that have small cells were tried, so it may have one of lower energy.", "Nothing tests how far the two crystals would react in time, or whether this interface could be grown. Other faces, endings or oxygen contents can give very different values."], "substrate": {"formula": "Lu2WO6", "space_group": "P2/c", "lattice_lengths_A": [7.454, 5.209, 11.105], "face": "(001)", "cells_in_the_ending": 1, "outer_planes_before_relaxing": "LuO₂, WO₂ at 0.6 Å, Lu₂O₂ at 2.0 Å, O₂ at 2.4 Å", "on_the_relaxed_bare_face": "each element's outermost atom lies at a depth of 0.0 Å for O, 0.3 Å for Lu and 0.7 Å for W", "hse06_gap_eV": 4.74, "r2scan_rvv10_gap_without_spin_orbit_coupling_eV": 3.73, "spin_orbit_coupling_included": true, "bare_ionisation_energy_eV": 7.8, "bare_electron_affinity_eV": 3.05}, "film": {"formula": "GdAlO3", "space_group": "Pnma", "lattice_lengths_A": [5.278, 7.403, 5.214], "face": "(100)", "cells_in_the_ending": 1, "outer_planes_before_relaxing": "O₂, GdAl₂O₂ at 1.1 Å, Gd at 1.3 Å, O₂ at 2.3 Å", "on_the_relaxed_bare_face": "each element's outermost atom lies at a depth of 0.0 Å for O, 0.7 Å for Gd and 1.0 Å for Al", "note": "The lattice lengths are the unstrained crystal's, and the bare levels the strained film's.", "hse06_gap_eV": 6.84, "r2scan_rvv10_gap_without_spin_orbit_coupling_eV": 5.81, "spin_orbit_coupling_included": true, "bare_ionisation_energy_eV": 7.81, "bare_electron_affinity_eV": 0.97}, "fit": "1 cell of GdAlO₃(100) on 1 of Lu₂WO₆(001), with [001] along [010], in 38.8 Å² and 142 atoms; the film is strained by +0.7% and −0.1% in the plane and +0.0% along its normal", "values": {"valence_offset_eV": -0.14, "conduction_offset_eV": 1.95, "work_of_separation_J_per_m2": 2.42, "shortest_distance_across_A": 1.93, "interface_dipole_eV": -0.13, "alignment": "between types I and II, as the two valence edges are nearly level"}, "standard_errors": {}, "definitions": {"valence_offset_eV": "The film's valence edge less the substrate's.", "conduction_offset_eV": "The film's conduction edge less the substrate's.", "work_of_separation_J_per_m2": "The energy to part the interface into two relaxed slabs, with the film still strained.", "shortest_distance_across_A": "The shortest distance between an atom of the substrate and one of the film.", "interface_dipole_eV": "How far joining raises the film's levels against the substrate's, from where a common vacuum level puts them."}, "search": ["the learned potential PET-MAD, with D3's dispersion, relaxed 32 placings of 2 pairs of endings, and has a work of separation of 2.35 J/m² for this one", "Lu₂WO₆ ends, before relaxing and in one cell of its face, in LuO₂, WO₂ at 0.6 Å, Lu₂O₂ at 2.0 Å, O₂ at 2.4 Å", "GdAlO₃ ends, before relaxing and in one cell of its face, in O₂, GdAl₂O₂ at 1.1 Å, Gd at 1.3 Å, O₂ at 2.3 Å", "the potential has no spin, and was given Y in place of Gd"], "other_endings": ["in the same DFT with Lu₂WO₆ ending in O, LuO at 1.3 Å, WO₂ at 1.7 Å, Lu₂O₂ at 3.1 Å (the cut goes through a plane of LuO₂, and leaves it partly filled, with O), which ranks 0.26 J/m² behind: valence offset +0.63 eV, conduction offset +2.72 eV, dipole +0.35 eV and work of separation 2.07 J/m², with a bare ionisation energy of 8.09 eV for Lu₂WO₆ and Al–O nearest across (its joined cell's furthest atom, of O, moved 0.61 Å)"], "bonding": "shortest distance across 1.93 Å (O–W, the film's atom first); contacts within 1.17 times their covalent radii and 0.7 Å of both atoms' shortest: O–W 2.6 per nm² at 1.93 Å, O–Lu 2.6 per nm² at 2.09 Å, Gd–O 7.7 per nm² at 2.26–2.67 Å", "structure": {"cell_A": [[5.209, 0.0, 0.0], [0.0, 7.454, 0.0], [0.0, 0.0, 53.76]], "symbols": "O O Lu O W O O O Lu Lu O O W O O Lu O O O O Lu O W O O O Lu Lu O O W O O Lu O O O O Lu O W O O O Lu Lu O O W O O Lu O O O O Lu O W O O O Lu Lu O O W O O Lu O O O O Gd O Al Al O Gd O O O O Gd O Al Al O Gd O O O O Gd O Al Al O Gd O O O O Gd O Al Al O Gd O O O O Gd O Al Al O Gd O O O O Gd O Al Al O Gd O O O O Gd O Al Al O Gd O O", "substrate_atoms": 72, "positions_from_the_learned_potential_A": [[3.69, 3.15, 7.38], [5.04, 6.75, 7.27], [1.86, 3.94, 7.51], [2.34, 6.14, 7.54], [1.25, 0.18, 7.91], [1.17, 1.78, 7.13], [0.28, 4.49, 9.04], [2.74, 0.7, 9.15], [4.2, 2.48, 9.26], [3.92, 6.09, 9.17], [2.71, 4.09, 9.57], [0.21, 0.38, 9.5], [1.25, 4.48, 10.82], [0.75, 2.71, 10.78], [2.4, 6.12, 10.87], [1.68, 0.71, 11.17], [5.02, 5.59, 11.21], [3.38, 2.05, 11.49], [1.82, 4.29, 12.58], [0.17, 0.74, 12.76], [3.57, 5.61, 12.87], [2.8, 0.18, 13.14], [3.93, 1.84, 13.23], [4.48, 3.6, 13.23], [5.02, 5.97, 14.44], [2.5, 2.25, 14.49], [0.96, 3.88, 14.7], [1.24, 0.15, 14.7], [2.5, 5.51, 14.92], [5.02, 1.79, 14.96], [3.93, 5.92, 16.17], [4.48, 4.16, 16.17], [2.8, 0.12, 16.27], [3.57, 2.15, 16.54], [0.17, 7.02, 16.64], [1.82, 3.47, 16.83], [3.39, 5.72, 17.94], [5.04, 2.17, 18.13], [1.64, 7.04, 18.23], [2.41, 1.61, 18.5], [1.28, 3.27, 18.6], [0.73, 5.03, 18.6], [0.19, 7.4, 19.81], [2.7, 3.68, 19.85], [4.25, 5.31, 20.07], [3.97, 1.58, 20.07], [2.7, 6.94, 20.28], [0.19, 3.22, 20.33], [1.28, 7.35, 21.54], [0.73, 5.59, 21.54], [2.41, 1.55, 21.64], [1.64, 3.58, 21.91], [5.04, 0.99, 22.01], [3.39, 4.9, 22.2], [1.8, 7.16, 23.31], [0.16, 3.57, 23.51], [3.55, 1.0, 23.62], [2.82, 3.03, 23.88], [3.95, 4.7, 23.94], [4.48, 6.46, 24.0], [5.04, 1.39, 25.27], [2.44, 5.12, 25.12], [0.93, 6.73, 25.58], [1.28, 3.05, 25.49], [2.55, 0.89, 25.75], [4.99, 4.67, 25.68], [4.03, 1.53, 26.94], [4.47, 7.11, 27.14], [2.97, 3.04, 26.94], [3.4, 5.18, 27.11], [0.33, 2.48, 27.45], [1.56, 6.02, 27.75], [1.02, 5.06, 46.63], [1.02, 1.1, 46.63], [0.23, 3.08, 45.94], [3.1, 6.81, 45.89], [2.54, 1.12, 45.63], [2.54, 5.04, 45.63], [2.43, 3.08, 45.66], [0.11, 6.81, 45.58], [4.17, 4.65, 44.69], [4.17, 1.51, 44.69], [1.61, 5.26, 44.09], [1.61, 0.9, 44.09], [2.78, 3.08, 43.35], [4.83, 6.81, 43.2], [0.06, 1.2, 43.1], [0.06, 4.96, 43.1], [0.48, 3.08, 43.03], [2.62, 6.81, 42.8], [3.77, 4.62, 41.97], [3.77, 1.54, 41.97], [1.14, 5.27, 41.54], [1.14, 0.89, 41.55], [5.2, 3.08, 40.66], [3.1, 6.81, 40.54], [2.66, 1.22, 40.46], [2.66, 4.94, 40.46], [2.22, 3.08, 40.37], [0.12, 6.81, 40.25], [4.12, 4.59, 39.29], [4.12, 1.58, 39.29], [1.51, 5.3, 38.98], [1.51, 0.86, 38.98], [2.73, 3.08, 38.02], [4.83, 6.81, 37.9], [0.06, 1.22, 37.82], [0.06, 4.94, 37.82], [0.49, 3.08, 37.74], [2.59, 6.81, 37.61], [3.81, 4.59, 36.65], [3.81, 1.58, 36.65], [1.2, 5.3, 36.34], [1.2, 0.86, 36.34], [5.2, 3.08, 35.38], [3.1, 6.81, 35.26], [2.66, 1.22, 35.18], [2.66, 4.94, 35.18], [2.22, 3.08, 35.1], [0.12, 6.81, 34.97], [4.19, 4.62, 34.1], [4.18, 1.55, 34.09], [1.56, 5.24, 33.65], [1.57, 0.92, 33.62], [2.69, 3.09, 32.84], [4.88, 6.82, 32.71], [0.03, 1.22, 32.51], [0.05, 4.94, 32.51], [0.47, 3.07, 32.38], [2.66, 6.79, 32.38], [3.66, 4.67, 31.61], [3.66, 1.52, 31.56], [1.04, 5.25, 30.88], [0.97, 0.93, 30.76], [0.04, 3.06, 29.98], [2.99, 6.82, 30.15], [2.65, 1.26, 30.13], [2.7, 4.92, 30.11], [2.22, 3.1, 29.93], [0.12, 6.73, 29.32], [4.17, 4.78, 29.03], [3.92, 1.37, 28.87]], "relaxed_positions_A": [[3.69, 3.15, 7.38], [5.04, 6.75, 7.27], [1.86, 3.94, 7.51], [2.34, 6.14, 7.54], [1.25, 0.18, 7.91], [1.17, 1.78, 7.13], [0.28, 4.49, 9.04], [2.74, 0.7, 9.15], [4.2, 2.48, 9.26], [3.92, 6.09, 9.17], [2.71, 4.09, 9.57], [0.21, 0.38, 9.5], [1.25, 4.48, 10.82], [0.75, 2.71, 10.78], [2.4, 6.12, 10.87], [1.68, 0.71, 11.17], [5.02, 5.59, 11.21], [3.38, 2.05, 11.49], [1.82, 4.29, 12.58], [0.17, 0.74, 12.76], [3.57, 5.61, 12.87], [2.8, 0.18, 13.14], [3.93, 1.84, 13.23], [4.48, 3.6, 13.23], [5.02, 5.97, 14.44], [2.5, 2.25, 14.49], [0.96, 3.88, 14.7], [1.24, 0.15, 14.7], [2.5, 5.51, 14.92], [5.02, 1.79, 14.96], [3.93, 5.92, 16.17], [4.48, 4.16, 16.17], [2.8, 0.12, 16.27], [3.57, 2.15, 16.54], [0.17, 7.02, 16.64], [1.82, 3.47, 16.83], [3.39, 5.72, 17.94], [5.04, 2.17, 18.13], [1.64, 7.04, 18.23], [2.41, 1.61, 18.5], [1.28, 3.27, 18.6], [0.73, 5.03, 18.6], [0.19, 7.4, 19.81], [2.7, 3.68, 19.85], [4.25, 5.31, 20.07], [3.97, 1.58, 20.07], [2.7, 6.94, 20.28], [0.19, 3.22, 20.33], [1.28, 7.35, 21.54], [0.73, 5.59, 21.54], [2.41, 1.55, 21.64], [1.64, 3.58, 21.91], [5.04, 0.99, 22.01], [3.39, 4.9, 22.2], [1.8, 7.17, 23.31], [0.18, 3.57, 23.49], [3.55, 0.99, 23.61], [2.82, 3.02, 23.87], [3.95, 4.68, 23.94], [4.47, 6.46, 24.0], [5.03, 1.4, 25.22], [2.42, 5.11, 25.1], [0.92, 6.72, 25.54], [1.28, 3.04, 25.46], [2.53, 0.89, 25.71], [4.99, 4.66, 25.66], [4.02, 1.52, 26.9], [4.47, 7.08, 27.06], [2.97, 3.05, 26.89], [3.4, 5.18, 27.07], [0.34, 2.45, 27.4], [1.56, 6.03, 27.66], [1.02, 5.05, 46.63], [1.02, 1.09, 46.64], [0.23, 3.07, 45.94], [3.1, 6.8, 45.89], [2.54, 1.11, 45.63], [2.54, 5.03, 45.63], [2.43, 3.07, 45.67], [0.11, 6.8, 45.59], [4.17, 4.64, 44.69], [4.17, 1.5, 44.7], [1.61, 5.25, 44.1], [1.61, 0.89, 44.1], [2.78, 3.07, 43.36], [4.83, 6.8, 43.2], [0.06, 1.19, 43.11], [0.06, 4.95, 43.11], [0.48, 3.07, 43.03], [2.62, 6.8, 42.81], [3.77, 4.61, 41.98], [3.77, 1.53, 41.98], [1.14, 5.26, 41.55], [1.14, 0.88, 41.55], [5.2, 3.07, 40.67], [3.09, 6.8, 40.54], [2.66, 1.21, 40.46], [2.66, 4.93, 40.46], [2.22, 3.07, 40.38], [0.12, 6.8, 40.26], [4.12, 4.58, 39.3], [4.11, 1.57, 39.3], [1.51, 5.29, 38.98], [1.51, 0.85, 38.99], [2.73, 3.07, 38.03], [4.83, 6.8, 37.9], [0.05, 1.21, 37.82], [0.05, 4.93, 37.82], [0.49, 3.07, 37.74], [2.59, 6.8, 37.62], [3.81, 4.58, 36.66], [3.81, 1.57, 36.66], [1.2, 5.29, 36.34], [1.2, 0.85, 36.35], [5.2, 3.07, 35.39], [3.09, 6.8, 35.26], [2.66, 1.21, 35.18], [2.66, 4.93, 35.18], [2.22, 3.07, 35.1], [0.12, 6.8, 34.98], [4.16, 4.63, 34.08], [4.15, 1.51, 34.07], [1.55, 5.21, 33.65], [1.55, 0.92, 33.63], [2.69, 3.08, 32.82], [4.9, 6.8, 32.66], [0.04, 1.21, 32.51], [0.05, 4.94, 32.51], [0.44, 3.06, 32.4], [2.65, 6.78, 32.37], [3.69, 4.67, 31.56], [3.7, 1.5, 31.51], [1.05, 5.21, 30.87], [1.0, 0.93, 30.79], [0.02, 3.06, 29.99], [2.95, 6.81, 30.09], [2.66, 1.25, 30.1], [2.71, 4.91, 30.09], [2.25, 3.09, 29.92], [0.15, 6.73, 29.28], [4.15, 4.79, 28.97], [3.89, 1.33, 28.81]], "largest_force_eV_per_A": 0.018}, "run_times": ["structure search with the learned potential PET-MAD and D3 (142 atoms): 439 s on 16 vCPUs (Intel Xeon).", "r²SCAN+rVV10 potentials and edges of a bulk crystal in our DFT code, 2 runs (20 to 36 atoms): 5 to 31 s each on 16 vCPUs (AMD EPYC).", "HSE06 band edges of a bulk crystal in our DFT code (36 atoms): 98 s on 60 vCPUs (AMD EPYC).", "HSE06 band edges of a bulk crystal in our DFT code (20 atoms): 28 s on 16 vCPUs (AMD EPYC).", "r²SCAN+rVV10 relaxation of a slab in our DFT code, 5 runs (70 to 142 atoms): 77 to 2,766 s each on 16 vCPUs (AMD EPYC, Intel Xeon).", "r²SCAN+rVV10 single point of a slab in our DFT code, 5 runs (70 to 142 atoms): 71 to 493 s each on 16 vCPUs (AMD EPYC, Intel Xeon)."]}